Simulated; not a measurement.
{"property": "cleavage", "host": "TiO2", "host_structure": "anatase", "plane": "(0 0 1)", "series": ["The cleavage of anatase TiO2", "The cleavage of anatase crystals on (0 0 1)"], "definition": "The work of separation is the energy to part the crystal at a cut, per unit area, and so is the sum of the two new faces' energies. The rigid one moves the two sides apart with no atom relaxed, and the traction is its slope with the opening. The cut is the one with the lowest relaxed work that was found in the plane's own cell, and the lowest work also counts any wider cell that was searched. Griffith's toughness is the stress intensity at which a sharp mode-I crack on this plane releases the lowest work, by anisotropic elasticity in plane strain. It is given as a range over the directions of the crack's front. It leaves out lattice trapping and plastic flow, so a ductile metal's real toughness is far higher. The z axis is the plane's normal, so a slab's upper face is (0 0 1).", "method": "r²SCAN in VASP 6.6.1 (a patched build), on 24 atoms that are 19.2 Å thick, in a cell of 3.78 × 3.78 Å, with about 12.5 Å of vacuum once they're apart. The learned potential PET-MAD ranked 5 cuts of the plane's own cell, and searched the lowest for other forms, in 40 relaxations from shakes and bursts of heat. It searched 3 doubled cells and the 2×2 one likewise, for reconstructions and stepped cuts, in 4128 more. r²SCAN then relaxed the starts that are listed, and every value and structure here is DFT's. No atom was added or removed, and a reconstruction of a longer period would be missed. Forms in which N or O pairs as in a molecule were left out, where there was any other. Proposed forms in which a layer peels off were left out, since in a metastable crystal they begin another phase. So were clean faces on which the search's heat or hard shakes had put an atom on another element's site, or sunk one metal below another, which takes diffusion. The slab's middle, with 6 of its atoms, was held as in the crystal. The rest was relaxed on 16 k-points, and the energy is on 36 k-points, with Gaussian smearing of 0.07 eV and, where its faces differ, a dipole correction. A relaxation had that only if the slab has a gap and its two vacuum levels differ by over 1 eV. The closed cell has the same points in the plane, and its cut was opened by lengthening its third vector. All values are from plane waves to 600 eV and the PAW datasets Ti_sv_GW and O_GW_new. Stresses were corrected for the basis's Pulay stress. Moments, parallel on each face, were tried on the atoms that lose bonds, in the rigid cut and in any low slab with a gap under 0.6 eV. A magnetic state is given if it's over 4 meV lower, so where moments are just setting in, a traction can be too high by a few per cent of the peak. PBEsol and r²SCAN+rVV10 repeated the key energies, and the traction at r²SCAN's peak, as single points on its structures, strained to their own lattices, but for r²SCAN+rVV10, which is on r²SCAN's. HSE06 repeated the relaxed work on the unstrained structures and 16 k-points, with r²SCAN's change to the finer mesh added. The other functionals had the starting moments of r²SCAN's magnetic states, and tried no others. Bader's charges are from critic2. Neighbours are listed out to 2.36 Å, or to 1.22 times the nearest one's distance if that is more, and gaps are those on the k-mesh. There is no spin–orbit coupling, zero-point motion or temperature.", "known_errors": "On the cases calculated so far, the main method missed its check against published measurements, most of them taken from abstracts or at second hand: Griffith's toughness was off by 31% (0.18 MPa√m) at the median of 37 measured planes of brittle crystals, and too low in 25, and the order was right in 92% of the pairs whose measurements differ by over 30%. The plane of lowest toughness was one that is seen to cleave most readily in 36 of 47 crystals. In a sample of planes, a finer k-mesh or a thicker slab moved the work by under 1%, but by 3% where a face reconstructs deeply. Single points in a second code, our DFT code, on the same structures gave most works within 2%, and all within about 4%. With dispersion a slab still attracts its images: twice the vacuum raised such functionals' works by up to 0.013 J/m², which is 3% of a layered crystal's. A harder search of the wider cells was then added wherever a wider form competes, except in metallic elements, but such a plane may have a still lower one. The traction is that of the cut of the lowest rigid work, and on the learned potential another cut's peak is over 10% lower in 4% of planes.", "rigid_work_of_separation_J_per_m2": {"r2SCAN": 2.69, "PBEsol": 2.49, "r2SCAN+rVV10": 3.04}, "relaxed_work_of_separation_J_per_m2": {"r2SCAN": 2.35, "PBEsol": 2.18, "r2SCAN+rVV10": 2.71, "HSE06": 2.18}, "agreement_on_the_lowest_work": "The methods span 0.53 J/m², or 23% of their mean size.", "peak_traction_GPa": {"r2SCAN": 25.0, "PBEsol": 24.2, "r2SCAN+rVV10": 26.3}, "agreement_on_the_traction": "The methods span 2.1 GPa, or 8% of their mean size.", "opening_at_the_peak_r2SCAN_ang": 0.36, "Griffith_toughness_r2SCAN_MPa_sqrt_m": [0.6, 0.6], "stiffness_along_the_normal_r2SCAN_GPa": 210, "cut": {"bonds_broken_in_the_cell": "2 Ti–O of 1.99 Å", "outermost_atoms": "1 O on both faces", "gap_between_its_atomic_planes_ang": 1.58, "bonds_broken_per_nm2": 14.0, "rigid_work_per_broken_bond_r2SCAN_eV": 1.2}, "perfect_crystal_r2SCAN": {"space_group": "I4_1/amd (141)", "conventional_cell_to_which_the_indices_refer": {"a_ang": 3.777, "c_ang": 9.583}, "gap_eV": 2.56, "atoms": [{"element": "O", "neighbours_ang": "2 Ti at 1.933, 1 Ti at 1.986", "bader_charge_e": -1.18}, {"element": "Ti", "neighbours_ang": "4 O at 1.933, 2 O at 1.986", "bader_charge_e": 2.37}]}, "rigid_opening_r2SCAN": {"columns": ["opening_ang", "energy_J_per_m2", "traction_GPa", "gap_eV"], "rows": ["0 | 0.0 | -0.02 | 2.57", "0.15 | 0.163 | 18.8 | 2.43", "0.3 | 0.5 | 24.6 | 2.28", "0.36 | 0.651 | 25.0 | 2.24", "0.45 | 0.875 | 24.3 | 2.17", "0.6 | 1.222 | 21.6 | 2.09", "0.8 | 1.61 | 16.8 | 2.02", "1.05 | 1.964 | 11.7 | 1.96", "1.4 | 2.28 | 6.69 | 1.92", "1.9 | 2.509 | 2.88 | 1.9", "2.6 | 2.634 | 0.83 | 1.89", "3.6 | 2.68 | 0.29 | 1.88", "apart | 2.686 | – | 1.88"]}, "starts_on_the_coarser_mesh_r2SCAN": [{"start": "the rigid cut", "work_J_per_m2": 2.58}, {"start": "the potential's lowest", "work_J_per_m2": 2.35, "ended": "as the one given"}, {"start": "a shake of the best", "work_J_per_m2": 2.35}, {"start": "the potential's lowest", "cells": 4, "work_J_per_m2": 2.35}], "relaxed_slab_r2SCAN": {"slab_gap_eV": 2.2, "ionisation_energy_of_the_highest_filled_level_which_may_be_a_surface_state_eV": 6.84, "outermost_atoms_of_either_face": [{"element": "O", "depth_ang": 0.0, "moved_outwards_ang": 0.09, "moved_sideways_ang": 0.19, "neighbours_ang": "1 Ti at 1.737, 1 Ti at 2.208", "bader_charge_e": -1.09}, {"element": "Ti", "depth_ang": 0.56, "moved_outwards_ang": -0.06, "moved_sideways_ang": 0.05, "neighbours_ang": "1 O at 1.737, 1 O at 1.925, 2 O at 1.938, 1 O at 2.208", "bader_charge_e": 2.28}, {"element": "O", "depth_ang": 0.93, "moved_outwards_ang": -0.02, "moved_sideways_ang": 0.18, "neighbours_ang": "2 Ti at 1.938, 1 Ti at 1.963", "bader_charge_e": -1.19}, {"element": "O", "depth_ang": 2.49, "moved_outwards_ang": 0.0, "moved_sideways_ang": 0.11, "neighbours_ang": "1 Ti at 1.925, 2 Ti at 1.935", "bader_charge_e": -1.17}], "structure": {"cell_ang": [[3.777, 0.0, 0.0], [0.0, 3.777, 0.0], [0.0, 0.0, 30.1]], "atoms_ang": ["O -1.889 -0.191 6.159", "Ti 1.888 -1.833 6.722", "O 0.000 -2.069 7.088", "O 1.888 -1.782 8.647", "Ti 0.000 -1.920 9.045", "O 0.000 0.010 9.467", "O 0.000 -1.886 11.037", "Ti 3.777 -3.777 11.451", "O 1.888 -3.774 11.860", "O 3.777 -3.777 13.437", "Ti 1.888 -3.777 13.847", "O 1.888 -1.888 14.257", "O 1.888 -3.777 15.833", "Ti 5.666 -5.665 16.243", "O 3.777 -5.665 16.653", "O 5.666 -5.668 18.230", "Ti 3.777 -5.665 18.639", "O 3.777 -3.779 19.053", "O 3.777 -5.676 20.623", "Ti 7.554 -7.523 21.045", "O 5.666 -7.660 21.443", "O 7.554 -7.373 23.002", "Ti 5.666 -7.609 23.368", "O 5.666 -5.474 23.931"]}}, "run_times": ["r²SCAN relaxation of the crystal, in VASP (6 atoms): 367 s on 16 vCPUs (AMD EPYC).", "a search of cuts and their faces on the learned potential PET-MAD (24 atoms): 119 s on 16 vCPUs (AMD EPYC).", "r²SCAN relaxation of a slab, in VASP, 2 runs (24 atoms): 943 to 1,238 s each on 16 vCPUs (AMD EPYC, Intel Xeon).", "r²SCAN relaxation of a slab, from a shake, in VASP (24 atoms): 1,040 s on 16 vCPUs (AMD EPYC).", "r²SCAN single point of the closed cell, in VASP, 2 runs (24 atoms): 95 to 539 s each on 16 vCPUs (AMD EPYC).", "r²SCAN single point of a slab, in VASP, 3 runs (24 atoms): 348 to 1,964 s each on 16 vCPUs (AMD EPYC).", "r²SCAN single point of a partly opened cut, in VASP, 11 runs (24 atoms): 228 to 431 s each on 16 vCPUs (AMD EPYC, Intel Xeon).", "PBEsol relaxation of the crystal, in VASP (6 atoms): 35 s on 16 vCPUs (Intel Xeon).", "PBEsol single point of the closed cell, in VASP (24 atoms): 102 s on 16 vCPUs (AMD EPYC).", "PBEsol single point of a slab, in VASP, 2 runs (24 atoms): 326 to 379 s each on 16 vCPUs (AMD EPYC).", "PBEsol single point of a partly opened cut, in VASP (24 atoms): 160 s on 16 vCPUs (AMD EPYC).", "r²SCAN+rVV10 single point of the closed cell, in VASP (24 atoms): 221 s on 16 vCPUs (AMD EPYC).", "r²SCAN+rVV10 single point of a slab, in VASP, 2 runs (24 atoms): 489 to 1,119 s each on 16 vCPUs (AMD EPYC).", "r²SCAN+rVV10 single point of a partly opened cut, in VASP (24 atoms): 204 s on 16 vCPUs (Intel Xeon).", "HSE06 single point of the closed cell, in VASP (24 atoms): 4,740 s on 32 vCPUs (AMD EPYC).", "HSE06 single point of a slab, in VASP (24 atoms): 11,726 s on 32 vCPUs (AMD EPYC).", "a search of faces in a wider cell on the learned potential PET-MAD, 8 runs (48 to 96 atoms): 1,107 to 11,942 s each on 16 vCPUs (AMD EPYC, Intel Xeon).", "r²SCAN relaxation of a slab, in VASP, 2 runs (96 atoms): 6,004 to 6,204 s each on 32 vCPUs (AMD EPYC, Intel Xeon).", "r²SCAN phonons and stiffness of the unstrained crystal, in VASP (24 atoms): 643 s on 32 vCPUs (AMD EPYC)."]}